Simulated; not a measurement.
{"title": "F dissolved in IrAl, between its sites and at its vacancies", "series": ["F in intermetallic compounds, at vacancies", "F in intermetallic compounds, between the sites", "Light impurities in IrAl, at Al vacancies", "Light impurities in IrAl, at Ir vacancies", "Light impurities in IrAl, between the sites"], "method": "Plane-wave PAW DFT in VASP 6.6.1, in a neutral periodic cell of the ideal crystal, of fixed size, with no spin–orbit coupling. The supercells have no spin, though PBEsol tested the guest's main structures for a moment. The learned potentials PET-OMat-S 1.0 and PET-MAD-S 1.6 proposed structures and shaped the optimiser's steps, and give none of the values. r²SCAN relaxed them with quicker settings: a coarse 2×2×2 k-mesh, a smearing of 0.2 eV, a cutoff of 400 eV, and softer PAW datasets, some with fewer semicore shells. Those also gave the guest's force constants, by central differences with the host held still. Its final energies are single points at 500 eV, with the recommended or harder datasets, on a 5×5×5 mesh in the coarse mesh's density (Harris's energy), extrapolated from a smearing of 0.1 eV to none. For those each structure was given any symmetry that it had within 0.1 Å, and stretched to those datasets' lattice, which was relaxed at 800 eV. r²SCAN+rVV10, PBEsol and RPBE gave single points at those structures on the coarse mesh, stretched to each one's own lattice (for r²SCAN+rVV10 only to first order, by the pressure), and take r²SCAN's correction for the mesh and its force constants. Each relaxed its own gases and elements.", "search": "Each potential relaxed the guest from starts all over the crystal and within 2.8 Å of each vacancy, and shook the lowest forms. Forms with a neighbour of another element in the vacancy, and the guest at that neighbour's site, were also sought. r²SCAN screened the unlike low ones by single points, and relaxed the likeliest. A lower form can be missed, and the guest meets no other defect or guest. Twenty random cases were searched again, harder and from another seed but with the same potentials. They gave no lower interstitial, and one trap that was 0.04 eV lower. ", "definitions": "A solution energy is that of putting one guest atom in the crystal, in the lowest form found, and is positive where that costs energy. It's static unless it has the zero-point energies, of the guest and the gas alone. At a vacancy the guest may take the empty site or lie beside it, and the removed atom joins its own pure element (face-centred cubic Al; face-centred cubic Ir), so those energies are lower in a crystal that is poor in that element, and the sites are not for one equilibrium. A binding energy is that gained when an interstitial guest meets a vacancy that is already there. A solubility is the guests per host atom in equilibrium with 1 bar of each named gas, for an ideal gas and guests that don't meet. Above about −2 it only says how far the guest's activity must fall for the solution to be dilute, and any compound that the guest forms with the host would cap it. Values at a temperature count the guest's own harmonic vibrations and its equivalent places, but not the host's vibrations, expansion, melting or changes of phase, which can be worth a decade or two. A relaxation volume is the defect's swelling of the crystal at a fixed shape: the rise in the cell's pressure times its volume, over the bulk modulus for an even scaling of the perfect crystal. A free crystal's can differ much where the crystal is anisotropic or its atoms shift under pressure, and a small one even in sign. The strain energy is roughly what the even swelling would release, and hasn't been taken off.", "known_errors": "We found no sound measurement for this sort of guest and host, so these values are unchecked. In tests, a still finer mesh moved solution and binding energies by up to 0.07 eV (6%) in eight cases, harder datasets at 600 eV by up to 0.04 eV (1%) in six, and a self-consistent density moved five solution energies by up to 0.03 eV (1%). Seventeen metals' vacancies were within 3% of a second program's. The fine mesh's own correction can be 0.6 eV (20 to 60%), so the other methods, which borrow it, aren't wholly independent. The cell's size wasn't tested. Relaxation volumes come from the coarse mesh, and were up to 12% off for five interstitials, and probably about 20% for copper's vacancy, though one doubtful test gave 50%.", "doubts": ["Some of these results are doubtful; see the notes after them."], "host": {"name": "IrAl", "structure": "CsCl type", "space_group": "Pm-3m (221)", "r²SCAN lattice constants, Å": [2.994, 2.994, 2.994], "r²SCAN bulk modulus, under a uniform stretch with no relaxation, GPa": 253, "supercell": "108 sites, about 13 Å or more from their images", "formation energy, eV per atom": {"r²SCAN": -1.07, "r²SCAN+rVV10": -1.06, "PBEsol": -0.94, "RPBE": -0.94}, "r²SCAN mean Bader charges, e": {"Ir": -2.25, "Al": 2.25}}, "forms": {"as an interstitial": {"solution energy, eV": {"from F₂ gas": {"static": {"r²SCAN": 1.97, "r²SCAN+rVV10": 1.92, "PBEsol": 1.98, "RPBE": 2.08}, "with zero-point energies": {"r²SCAN": 2.01, "r²SCAN+rVV10": 1.97, "PBEsol": 2.02, "RPBE": 2.12}}, "from HF, leaving H₂": {"static": {"r²SCAN": 4.79, "r²SCAN+rVV10": 4.75, "PBEsol": 4.78, "RPBE": 4.78}, "with zero-point energies": {"r²SCAN": 4.75, "r²SCAN+rVV10": 4.7, "PBEsol": 4.74, "RPBE": 4.74}}}, "agreement": "r²SCAN, r²SCAN+rVV10, PBEsol and RPBE put the static solution energy from F₂ gas from 1.92 to 2.08 eV, a spread of 8% of r²SCAN's value.", "log₁₀ of the solubility in this form": {"under F₂": {"100 °C": {"r²SCAN": -30.7, "r²SCAN+rVV10": -30.1, "PBEsol": -30.8, "RPBE": -32.3}, "400 °C": {"r²SCAN": -18.7, "r²SCAN+rVV10": -18.3, "PBEsol": -18.7, "RPBE": -19.5}, "800 °C": {"r²SCAN": -13.0, "r²SCAN+rVV10": -12.8, "PBEsol": -13.1, "RPBE": -13.6}}, "under HF and H₂": {"100 °C": {"r²SCAN": -68.1, "r²SCAN+rVV10": -67.5, "PBEsol": -67.9, "RPBE": -68.0}, "400 °C": {"r²SCAN": -39.5, "r²SCAN+rVV10": -39.2, "PBEsol": -39.5, "RPBE": -39.5}, "800 °C": {"r²SCAN": -26.2, "r²SCAN+rVV10": -26.0, "PBEsol": -26.2, "RPBE": -26.2}}}, "r²SCAN's lowest form": {"form": "The guest lies 1.55 Å from the nearest site, which is one of Al.", "guest's nearest atoms' distances, Å": {"Al": [1.78, 1.78], "Ir": [2.23, 2.23]}, "guest's Bader charge, e": -0.96, "guest's Bader volume, Å³": 8.1, "quanta of the guest's vibrations, meV": [41, 44, 62], "relaxation volume, Å³": 14.4, "strain energy of the fixed cell, eV": 0.11, "atoms around the guest (x y z from it, Å)": "Al 0.50 1.71 0.00; Al 0.50 -1.71 0.00; Ir -1.33 0.00 1.79; Ir -1.33 0.00 -1.79; Ir 2.04 0.00 -1.58; Ir 2.04 0.00 1.58; Al -2.61 -1.43 0.00; Al -2.61 1.43 0.00; Al 0.39 -1.45 2.99; Al 0.39 1.45 -2.99; Al 0.39 -1.45 -2.99; Al 0.39 1.45 2.99"}}, "at the Al vacancy": {"lone vacancy's formation energy, eV": {"r²SCAN": 1.42, "r²SCAN+rVV10": 1.49, "PBEsol": 1.56, "RPBE": 1.27}, "solution energy, with the making of the vacancy, eV": {"from F₂ gas": {"static": {"r²SCAN": 1.47, "r²SCAN+rVV10": 1.41, "PBEsol": 1.46, "RPBE": 1.52}, "with zero-point energies": {"r²SCAN": 1.48, "r²SCAN+rVV10": 1.42, "PBEsol": 1.47, "RPBE": 1.53}}, "from HF, leaving H₂": {"static": {"r²SCAN": 4.3, "r²SCAN+rVV10": 4.23, "PBEsol": 4.26, "RPBE": 4.22}, "with zero-point energies": {"r²SCAN": 4.22, "r²SCAN+rVV10": 4.16, "PBEsol": 4.19, "RPBE": 4.15}}}, "binding energy, eV": {"static": {"r²SCAN": 1.91, "r²SCAN+rVV10": 2.0, "PBEsol": 2.08, "RPBE": 1.83}, "with zero-point energies": {"r²SCAN": 1.94, "r²SCAN+rVV10": 2.04, "PBEsol": 2.11, "RPBE": 1.87}}, "agreement": "r²SCAN, r²SCAN+rVV10, PBEsol and RPBE put the static binding energy from 1.83 to 2.08 eV, a spread of 13% of r²SCAN's value.", "log₁₀ of the vacancies per host atom that would trap half of the guests": {"100 °C": {"r²SCAN": -25.9, "r²SCAN+rVV10": -27.1, "PBEsol": -28.2, "RPBE": -24.8}, "400 °C": {"r²SCAN": -14.3, "r²SCAN+rVV10": -15.0, "PBEsol": -15.6, "RPBE": -13.7}, "800 °C": {"r²SCAN": -9.0, "r²SCAN+rVV10": -9.4, "PBEsol": -9.8, "RPBE": -8.6}}, "in r²SCAN": {"form": "The guest is on a site of Al, 0.0 Å from its centre.", "guest's nearest atoms' distances, Å": {"Ir": [2.67, 2.67, 2.67, 2.67, 2.67, 2.67, 2.67, 2.67], "Al": [2.93, 2.93, 2.93, 2.93, 2.93, 2.93]}, "guest's Bader charge, e": -0.73, "guest's Bader volume, Å³": 9.2, "quanta of the guest's vibrations, meV": [27, 27, 27], "relaxation volume, Å³": -2.2, "strain energy of the fixed cell, eV": 0.0, "atoms around the guest (x y z from it, Å)": "Ir 1.54 -1.54 -1.54; Ir -1.54 1.54 -1.54; Ir 1.54 1.54 1.54; Ir -1.54 -1.54 -1.54; Ir 1.54 -1.54 1.54; Ir -1.54 1.54 1.54; Ir -1.54 -1.54 1.54; Ir 1.54 1.54 -1.54; Al -2.93 0.00 0.00; Al 0.00 0.00 2.93; Al 0.00 -2.93 0.00; Al 0.00 0.00 -2.93; Al 2.93 0.00 0.00; Al 0.00 2.93 0.00"}}, "at the Ir vacancy": {"lone vacancy's formation energy, eV": {"r²SCAN": 0.67, "r²SCAN+rVV10": 0.73, "PBEsol": 0.66, "RPBE": 0.59}, "solution energy, with the making of the vacancy, eV": {"from F₂ gas": {"static": {"r²SCAN": -0.84, "r²SCAN+rVV10": -0.9, "PBEsol": -0.96, "RPBE": -0.67}, "with zero-point energies": {"r²SCAN": -0.83, "r²SCAN+rVV10": -0.89, "PBEsol": -0.96, "RPBE": -0.66}}, "from HF, leaving H₂": {"static": {"r²SCAN": 1.99, "r²SCAN+rVV10": 1.92, "PBEsol": 1.84, "RPBE": 2.03}, "with zero-point energies": {"r²SCAN": 1.91, "r²SCAN+rVV10": 1.85, "PBEsol": 1.76, "RPBE": 1.96}}}, "binding energy, eV": {"static": {"r²SCAN": 3.47, "r²SCAN+rVV10": 3.55, "PBEsol": 3.6, "RPBE": 3.34}, "with zero-point energies": {"r²SCAN": 3.51, "r²SCAN+rVV10": 3.59, "PBEsol": 3.63, "RPBE": 3.38}}, "agreement": "r²SCAN, r²SCAN+rVV10, PBEsol and RPBE put the static binding energy from 3.34 to 3.60 eV, a spread of 7% of r²SCAN's value.", "log₁₀ of the vacancies per host atom that would trap half of the guests": {"100 °C": {"r²SCAN": -48.1, "r²SCAN+rVV10": -49.2, "PBEsol": -49.8, "RPBE": -46.3}, "400 °C": {"r²SCAN": -27.2, "r²SCAN+rVV10": -27.7, "PBEsol": -28.1, "RPBE": -26.2}, "800 °C": {"r²SCAN": -17.4, "r²SCAN+rVV10": -17.8, "PBEsol": -18.0, "RPBE": -16.8}}, "in r²SCAN": {"form": "The guest is on a site of Ir, 0.49 Å from its centre.", "guest's nearest atoms' distances, Å": {"Al": [2.02, 2.02, 2.54, 2.54, 2.54, 2.54]}, "guest's Bader charge, e": -0.99, "guest's Bader volume, Å³": 9.9, "quanta of the guest's vibrations, meV": [21, 27, 30], "relaxation volume, Å³": -1.8, "strain energy of the fixed cell, eV": 0.0, "atoms around the guest (x y z from it, Å)": "Al 1.04 -1.39 1.04; Al 1.04 1.39 1.04; Al -1.79 1.43 1.09; Al -1.79 -1.43 1.09; Al 1.09 1.43 -1.79; Al 1.09 -1.43 -1.79; Ir -0.39 0.00 2.79; Ir 2.79 0.00 -0.39; Al -1.77 -1.42 -1.77; Al -1.77 1.42 -1.77; Ir -0.36 -3.05 -0.36; Ir -0.36 3.05 -0.36; Ir -3.37 0.00 -0.35; Ir -0.35 0.00 -3.37"}}}, "notes_on_the_results": {"doubts": ["In r²SCAN, vacancies of all its elements, in the crystal's own proportions, cost only -0.02 eV each. So the real crystal is probably full of them, and the ideal one may describe it poorly."]}, "run_times": ["a perfect crystal, relaxed in r²SCAN in VASP, 4 runs (1 to 2 atoms): 28 to 86 s each on 32 vCPUs (AMD EPYC, Intel Xeon).", "a perfect crystal, relaxed in PBEsol in VASP, 3 runs (1 to 2 atoms): 27 to 42 s each on 32 vCPUs (AMD EPYC).", "a perfect crystal, relaxed in RPBE in VASP, 3 runs (1 to 2 atoms): 27 to 52 s each on 32 vCPUs (AMD EPYC).", "a perfect crystal, relaxed in r²SCAN+rVV10 in VASP, 3 runs (1 to 2 atoms): 52 to 92 s each on 32 vCPUs (AMD EPYC, Intel Xeon).", "a reference gas, relaxed in r²SCAN in VASP, with its vibrations, 3 runs (2 atoms): 197 to 355 s each on 16 vCPUs (AMD EPYC, Intel Xeon).", "a reference gas, relaxed in PBEsol in VASP, with its vibrations, 3 runs (2 atoms): 142 to 195 s each on 16 vCPUs (AMD EPYC, Intel Xeon).", "a reference gas, relaxed in RPBE in VASP, with its vibrations, 3 runs (2 atoms): 90 to 153 s each on 16 vCPUs (AMD EPYC).", "a reference gas, relaxed in r²SCAN+rVV10 in VASP, with its vibrations, 3 runs (2 atoms): 550 to 829 s each on 16 vCPUs (AMD EPYC).", "single points in r²SCAN and r²SCAN+rVV10 in VASP, with Bader charges by critic2, and r²SCAN's levels on the fine mesh, 7 runs (107 to 109 atoms): 1,834 to 3,987 s each on 32 vCPUs (AMD EPYC, Intel Xeon).", "a PBEsol single point in VASP, on the coarse mesh, 7 runs (107 to 109 atoms): 440 to 671 s each on 16 vCPUs (AMD EPYC, Intel Xeon).", "a RPBE single point in VASP, on the coarse mesh, 7 runs (107 to 109 atoms): 338 to 768 s each on 16 vCPUs (AMD EPYC, Intel Xeon).", "a search for forms and paths with the learned potential PET-OMat-S 1.0, which only proposes structures (109 atoms): 366 s on 8 vCPUs (AMD EPYC).", "a search for forms and paths with the learned potential PET-MAD-S 1.6, which only proposes structures (109 atoms): 1,396 s on 8 vCPUs (AMD EPYC).", "the choice of the next runs, with any further paths from the learned potential PET-OMat-S 1.0, 4 runs: 2 to 4 s each on 4 vCPUs (AMD EPYC, Intel Xeon).", "a r²SCAN single point in VASP, to screen a proposed structure, 12 runs (107 to 109 atoms): 333 to 737 s each on 16 vCPUs (AMD EPYC, Intel Xeon).", "a r²SCAN relaxation in VASP, with the guest's force constants, 6 runs (108 to 109 atoms): 1,706 to 4,061 s each on 32 vCPUs (AMD EPYC, Intel Xeon).", "a r²SCAN search for a saddle in VASP, with the guest's force constants and a descent to its ends, 2 runs (109 atoms): 1,801 to 3,226 s each on 32 vCPUs (AMD EPYC).", "PBEsol single points in VASP, with and without spin, 4 runs (108 to 109 atoms): 1,237 to 2,187 s each on 16 vCPUs (AMD EPYC, Intel Xeon).", "a search for single sites' forms with the learned potential PET-MAD-S 1.6, which only proposes structures, 2 runs (107 atoms): 294 to 433 s each on 4 vCPUs (AMD EPYC).", "a search for single sites' forms with the learned potential PET-OMat-S 1.0, which only proposes structures, 2 runs (107 atoms): 166 to 245 s each on 4 vCPUs (AMD EPYC).", "a r²SCAN relaxation in VASP, 2 runs (107 atoms): 640 to 984 s each on 32 vCPUs (AMD EPYC).", "a search for the guest's forms at a vacancy with the learned potential PET-OMat-S 1.0, which only proposes structures, 4 runs (108 atoms): 105 to 173 s each on 8 vCPUs (AMD EPYC).", "a search for the guest's forms at a vacancy with the learned potential PET-MAD-S 1.6, which only proposes structures, 2 runs (108 atoms): 167 to 173 s each on 8 vCPUs (AMD EPYC, Intel Xeon)."]}